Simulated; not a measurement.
{"series": "Single impacts of Kr at 25 eV on Mo(110), along the normal, aimed at a point 0.1 Å from the highest atom of the first element in the host's formula", "what_changes": "the surface's ending or coverage, and with it the atoms at the aim", "about": "These values are gathered from the members' own records, and the series may have further members that aren't given here. A pair of members is compared in the methods that have both. The methods disagree on it if two put it in opposite orders, each by more than any stated margin, and it's otherwise too close to tell if one is within that margin. Signs are counted likewise. A percentage is null where the mean size is within the margin. Agreement between methods doesn't show that they're right.", "quantities": [{"quantity": "the share of its energy that the projectile takes away, in %", "methods_and_checks": [{"for": ["Mo(110), with half a layer of O in threefold hollows (2×1)"], "about": "Each value is from one trajectory of a neutral atom into a slab at rest, by Born–Oppenheimer dynamics in VASP in the functional that is named. It hasn't been checked against measurements. The periodic cells are small, which can change what leaves and the damage. Such cells were tested against much larger ones with Ar, on a learned potential. Where either cell lost an atom off its top, both lost as many in about 70%. The counts of broken bonds differed by 28% of their mean. Bonds are judged by distance."}, {"for": ["bare Mo(110)"], "about": "Each value is from one trajectory of a neutral atom into a slab at rest, by Born–Oppenheimer dynamics in VASP in the functional that is named. In r²SCAN this method passed our check against measured scattering and trapping of noble gases on Pt and W, which doesn't test damage or sputtering. The periodic cells are small, which can change what leaves and the damage. Such cells were tested against much larger ones with Ar, on a learned potential. Where either cell lost an atom off its top, both lost as many in about 70%. The counts of broken bonds differed by 28% of their mean. Bonds are judged by distance."}], "members": [{"member": "Mo(110), with half a layer of O in threefold hollows (2×1)", "note": "In r²SCAN: The Kr is reflected, and keeps 3.21 eV (12.9% of its energy). Nothing else leaves within 393 fs. Once relaxed, atoms of the slab that have moved by over 1 Å: 1 O (it began 1.1 Å above the host's top). The furthest move is 2.53 Å. Bonds between its remaining atoms that are broken: 2 Mo–O. New ones: 2 Mo–O (2.05 to 2.06 Å).", "r²SCAN": 12.9}, {"member": "bare Mo(110)", "note": "In r²SCAN: The Kr is reflected, and keeps 1.37 eV (5.5% of its energy). Nothing else leaves within 702 fs. No bond is left broken or new. Its own record lists a doubt.", "r²SCAN": 5.5}]}, {"quantity": "the projectile's greatest depth beneath the top layer of Mo atoms, in Å", "methods_and_checks": [{"for": ["Mo(110), with half a layer of O in threefold hollows (2×1)"], "about": "Each value is from one trajectory of a neutral atom into a slab at rest, by Born–Oppenheimer dynamics in VASP in the functional that is named. It hasn't been checked against measurements. That layer's height is the one above which the slab at rest has about one such atom per 30 Å²."}, {"for": ["bare Mo(110)"], "about": "Each value is from one trajectory of a neutral atom into a slab at rest, by Born–Oppenheimer dynamics in VASP in the functional that is named. In r²SCAN this method passed our check against measured scattering and trapping of noble gases on Pt and W, which doesn't test damage or sputtering. That layer's height is the one above which the slab at rest has about one such atom per 30 Å²."}], "members": [{"member": "Mo(110), with half a layer of O in threefold hollows (2×1)", "note": "Its highest Mo, which is bonded to 10 Mo and 2 O, lies 0.0 Å above that layer, and its highest atom of any kind 1.1 Å.", "r²SCAN": -1.51}, {"member": "bare Mo(110)", "note": "Its highest Mo, which is bonded to 10 Mo, lies 0.0 Å above that layer, and its highest atom of any kind 0.0 Å. Its own record lists a doubt.", "r²SCAN": -1.44}]}, {"quantity": "the greatest kinetic energy of any of the slab's atoms, in eV", "methods_and_checks": [{"for": ["Mo(110), with half a layer of O in threefold hollows (2×1)"], "about": "Each value is from one trajectory of a neutral atom into a slab at rest, by Born–Oppenheimer dynamics in VASP in the functional that is named. It hasn't been checked against measurements."}, {"for": ["bare Mo(110)"], "about": "Each value is from one trajectory of a neutral atom into a slab at rest, by Born–Oppenheimer dynamics in VASP in the functional that is named. In r²SCAN this method passed our check against measured scattering and trapping of noble gases on Pt and W, which doesn't test damage or sputtering."}], "members": [{"member": "Mo(110), with half a layer of O in threefold hollows (2×1)", "r²SCAN": 13.6}, {"member": "bare Mo(110)", "note": "Its own record lists a doubt.", "r²SCAN": 17.68}]}, {"quantity": "the potential energy at the step with the greatest force on the projectile, in eV", "methods_and_checks": ["Single points in VASP on structures from one r²SCAN trajectory for each member, counted from the slab at rest and the projectile far away. All the methods share those structures, and what an impact leaves is partly chance, so their agreement doesn't make a jump between members a trend. No such energy has been checked against a measurement."], "members": [{"member": "Mo(110), with half a layer of O in threefold hollows (2×1)", "r²SCAN": 14.78, "r²SCAN+rVV10": 14.52, "PBEsol": 13.79, "RPBE": 15.53}, {"member": "bare Mo(110)", "note": "Its own record lists a doubt.", "r²SCAN": 14.85, "r²SCAN+rVV10": 14.6, "PBEsol": 13.9, "RPBE": 15.4}], "agreement": {"margin": 0.2, "all methods": {"on_each_member's_sign": {"agree": 2, "disagree": 0}, "on_each_pair's_order": {"agree": 0, "disagree": 0, "too_close_to_tell": 1}}, "r²SCAN+rVV10 against r²SCAN": {"on_each_member's_sign": {"agree": 2, "disagree": 0}, "on_each_pair's_order": {"agree": 0, "disagree": 0, "too_close_to_tell": 1}, "mean_difference": -0.255, "mean_absolute_difference_as_percent_of_the_mean_size": 1.7, "mean_absolute_difference_in_changes_between_members_as_percent_of_their_mean_size": null}, "PBEsol against r²SCAN": {"on_each_member's_sign": {"agree": 2, "disagree": 0}, "on_each_pair's_order": {"agree": 0, "disagree": 0, "too_close_to_tell": 1}, "mean_difference": -0.97, "mean_absolute_difference_as_percent_of_the_mean_size": 6.5, "mean_absolute_difference_in_changes_between_members_as_percent_of_their_mean_size": null}, "RPBE against r²SCAN": {"on_each_member's_sign": {"agree": 2, "disagree": 0}, "on_each_pair's_order": {"agree": 0, "disagree": 0, "too_close_to_tell": 1}, "mean_difference": 0.65, "mean_absolute_difference_as_percent_of_the_mean_size": 4.4, "mean_absolute_difference_in_changes_between_members_as_percent_of_their_mean_size": null}}}]}